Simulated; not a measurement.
{"material": "Fm-3m PtSn₂(111) on P-4m2 InGaP₂(100) [zincblende (110)]", "family": "metals on semiconductors and insulators", "design": {"substrate": "InGaP2", "film": "PtSn2", "fit": 1}, "method": "One abrupt interface between two stoichiometric slabs in vacuum, at 0 K, with the film strained to the substrate. Indices are on the axes of each space group's standard setting. Each crystal was relaxed beforehand in r²SCAN+rVV10 in VASP. The learned potential PET-MAD ranked its faces and endings, and with D3 chose the arrangement, and but for magnetic metals and some other magnets set the film's thinning and inner displacements and each slab's far face, which DFT holds as they are. r²SCAN+rVV10 in our DFT code (PAW, 480 eV, dipole correction) relaxed up to 6 Å on each side of the interface, and the same atoms of each slab alone, for up to three pairs of endings. The values are those of the pair with the highest work of separation less the cost of its two cuts, which is the potential's less what the bare slabs gain in DFT. Band edges are those of the unstrained bulk crystals in HSE06, plus any spin–orbit shift from r²SCAN in VASP, lined up by the atoms' potentials in each slab's middle, and followed to the interface along any field there.", "check_against_measurements": {"summary": "The barriers were compared with published measurements on 249 pairs, whatever face was measured and with a pair's two barriers related by its measured gap, and were 0.45 eV off for electrons and 0.53 for holes (root mean square), with the largest misses on wide gaps. Their differences between two substrates under one metal beat predicting none, though for electrons only narrowly without the gaps of over 5 eV, but those between two metals on one substrate didn't: they were 0.44 eV off against 0.38, though 70% of those measured at 0.2 eV or more had the right sign. The works were compared with those of 62 pairs, mostly from liquid drops on ceramics or glass and then raised by 28% (the median by which the solid metals' calculated surface energies exceed their liquids' measured surface tensions), and were 0.76 J/m² too high on average, most of all on nitrides, SiC and diamond, and their differences were worse than predicting none (1.04 against 0.54 J/m²). The dipole is unchecked. Where two metals' barriers were calculated to differ by 0.65 eV or more, the measured difference was typically a third of that, so a ranking of metals is the calculation's, and may not hold in real contacts. The 25 electron barriers that were calculated at 0.6 eV or less, with 1.5 eV or more for holes, were 0.5 eV too low on average. About a fifth of the library was added after this comparison: most of its magnets, ordered alloys and semimetals, every crystal of over 24 atoms, and those with Pr, Nd or a noble gas. Eleven electron barriers with those metals, seven of them Cr's, were then 0.77 eV off, or 0.43 without Cr on BN, which was 2.2 eV too low. Three more were stopped unfinished.", "properties": {"electron barrier": {"bar": "missed, with an error in a change of substrate of 0.63 eV, against a bar of 0.40 and 1.31 for predicting no change", "least_change_taken_as_resolved": "0.65 eV"}, "hole barrier": {"bar": "missed, with an error in a change of substrate of 0.80 eV, against a bar of 0.40 and 1.71 for predicting no change", "least_change_taken_as_resolved": "0.8 eV"}}, "failed": {"a barrier's change between two metals on one substrate": "an error of 0.44 eV, against a bar of 0.40 and 0.38 for predicting no change", "work of separation": "an error in a change of 1.04 J/m², against a bar of 0.45 and 0.54 for predicting no change"}}, "known_limit": "Against measurements of liquid metals on crystals with a gap, this method's works of separation did worse than predicting no change. They are those of ideal, clean faces, and can be many times the measured ones, above all on diamond, SiC and nitrides.", "warnings": ["Under this face, InGaP₂'s ordered cell has planes with unlike shares of In and Ga, where a random alloy's are alike. So its bare levels and the values belong to this ordering and ending, and needn't be the alloy's.", "InGaP₂ is a small ordered cell, which stands for a crystal whose mixed atoms are usually disordered. Its gap and band edges may differ from a random one's by a few tenths of an eV.", "Nothing tests how far the two crystals would react in time, or whether this interface could be grown. Other faces, endings or oxygen contents can give very different values."], "substrate": {"formula": "InGaP2", "space_group": "P-4m2", "lattice_lengths_A": [3.985, 3.985, 5.709], "face": "(100)", "cells_in_the_ending": 1, "outer_planes_before_relaxing": "InP, GaP at 2.0 Å", "on_the_relaxed_bare_face": "each element's outermost atom lies at a depth of 0.0 Å for P, 0.6 Å for In and 2.1 Å for Ga", "hse06_gap_eV": 1.78, "r2scan_rvv10_gap_without_spin_orbit_coupling_eV": 1.39, "spin_orbit_coupling_included": true, "bare_ionisation_energy_eV": 5.42, "bare_electron_affinity_eV": 3.64}, "film": {"formula": "PtSn2", "space_group": "Fm-3m", "lattice_lengths_A": [6.455, 6.455, 6.455], "face": "(111)", "cells_in_the_ending": 1, "outer_planes_before_relaxing": "Sn, Pt at 0.9 Å, Sn at 1.9 Å", "on_the_relaxed_bare_face": "each element's outermost atom lies at a depth of 0.0 Å for Sn and 1.0 Å for Pt", "note": "The lattice lengths are the unstrained crystal's, and the bare levels the strained film's.", "bare_work_function_eV": 4.35}, "fit": "5 cells of PtSn₂(111) on 4 of InGaP₂(100), with [1-21] along [010], in 91.0 Å² and 156 atoms; the film is strained by +0.8% and +0.1% in the plane and −0.4% along its normal", "values": {"electron_barrier_eV": 1.1, "hole_barrier_eV": 0.68, "work_of_separation_J_per_m2": 0.98, "shortest_distance_across_A": 2.55, "interface_dipole_eV": -0.39}, "standard_errors": {}, "definitions": {"electron_barrier_eV": "The substrate's conduction edge less the Fermi level.", "hole_barrier_eV": "The Fermi level less the substrate's valence edge.", "work_of_separation_J_per_m2": "The energy to part the interface into two relaxed slabs, with the film still strained.", "shortest_distance_across_A": "The shortest distance between an atom of the substrate and one of the film.", "interface_dipole_eV": "How far joining raises the film's levels against the substrate's, from where a common vacuum level puts them."}, "search": ["the learned potential PET-MAD, with D3's dispersion, relaxed 32 placings of 2 pairs of endings, and has a work of separation of 1.03 J/m² for this one", "InGaP₂ ends, before relaxing and in one cell of its face, in InP, GaP at 2.0 Å", "PtSn₂ ends, before relaxing and in one cell of its face, in Sn, Pt at 0.9 Å, Sn at 1.9 Å", "InGaP₂'s indices are on its ordered cell's axes, and its (100) is the (110) face of its parent zincblende"], "other_endings": ["in the same DFT with InGaP₂ ending in GaP, InP at 2.0 Å, which ranks 0.18 J/m² behind: electron barrier 1.04 eV, hole barrier 0.74 eV, dipole −0.67 eV and work of separation 0.80 J/m², with a bare ionisation energy of 5.76 eV for InGaP₂ and Sn–P nearest across (its joined cell's furthest atom, of Sn, moved 0.93 Å)"], "bonding": "shortest distance across 2.55 Å (Sn–P, the film's atom first); contacts within 1.17 times their covalent radii and 0.7 Å of both atoms' shortest: Sn–P 4.4 per nm² at 2.55–2.65 Å, Pt–In 2.2 per nm² at 2.75–2.83 Å, Sn–In 4.4 per nm² at 2.83–3.26 Å", "structure": {"cell_A": [[-7.969, 0.0, 0.0], [-3.985, -11.418, 0.0], [0.0, 0.0, 51.2]], "symbols": "Ga P In P Ga P In P Ga P In P Ga P In P Ga P In P Ga P In P Ga P In P Ga P In P Ga P In P Ga P In P Ga P In P Ga P In P Ga P In P Ga P In P Ga P In P Ga P In P Ga P In P Ga P In P Ga P In P Ga P In P Ga P In P Ga P In P Ga P In P Ga P In P Sn Pt Sn Sn Pt Sn Sn Pt Sn Sn Pt Sn Sn Pt Sn Sn Pt Sn Sn Pt Sn Sn Pt Sn Sn Pt Sn Sn Pt Sn Sn Pt Sn Sn Pt Sn Sn Pt Sn Sn Pt Sn Sn Pt Sn Sn Pt Sn Sn Pt Sn Sn Pt Sn Sn Pt Sn Sn Pt Sn", "substrate_atoms": 96, "positions_from_the_learned_potential_A": [[-5.98, -3.21, 7.59], [-7.97, -4.26, 6.89], [-7.97, -5.69, 9.03], [-5.98, -1.53, 9.2], [-5.97, -2.87, 11.18], [-7.97, -4.19, 11.11], [-7.97, -5.71, 13.14], [-5.98, -1.55, 13.14], [-5.98, -2.85, 15.13], [-7.97, -4.16, 15.13], [-7.97, -5.71, 17.12], [-5.98, -1.55, 17.12], [-5.98, -2.85, 19.11], [-7.97, -4.16, 19.11], [-7.97, -5.71, 21.11], [-5.98, -1.55, 21.11], [-5.98, -2.85, 23.1], [-7.97, -4.16, 23.1], [-7.96, -5.69, 25.1], [-5.97, -1.56, 25.07], [-5.96, -2.83, 27.07], [-7.98, -4.11, 27.09], [-8.1, -5.8, 28.93], [-6.06, -1.58, 29.04], [-2.0, -3.21, 7.59], [-3.99, -4.26, 6.89], [-3.98, -5.69, 9.03], [-1.99, -1.53, 9.2], [-1.99, -2.87, 11.18], [-3.98, -4.19, 11.11], [-3.98, -5.71, 13.14], [-1.99, -1.55, 13.14], [-1.99, -2.85, 15.13], [-3.98, -4.16, 15.13], [-3.98, -5.71, 17.12], [-1.99, -1.55, 17.12], [-1.99, -2.85, 19.11], [-3.98, -4.16, 19.11], [-3.98, -5.71, 21.11], [-1.99, -1.55, 21.11], [-1.99, -2.85, 23.1], [-3.98, -4.16, 23.1], [-3.99, -5.65, 25.17], [-2.01, -1.55, 25.07], [-1.98, -2.78, 27.1], [-3.95, -4.12, 27.23], [-3.96, -5.64, 29.3], [-1.93, -1.21, 28.91], [-5.98, -8.92, 7.59], [-7.97, -9.97, 6.89], [-7.97, -11.4, 9.03], [-5.98, -7.24, 9.2], [-5.97, -8.58, 11.18], [-7.97, -9.9, 11.11], [-3.98, 0.0, 13.14], [-5.98, -7.26, 13.14], [-5.98, -8.56, 15.13], [-7.97, -9.87, 15.13], [-3.98, 0.0, 17.12], [-5.98, -7.26, 17.12], [-5.98, -8.56, 19.11], [-7.97, -9.87, 19.11], [-3.98, 0.0, 21.11], [-5.98, -7.26, 21.11], [-5.98, -8.56, 23.1], [-7.97, -9.87, 23.1], [-7.97, -11.4, 25.12], [-5.97, -7.24, 25.07], [-6.01, -8.62, 27.0], [-8.01, -9.9, 27.14], [-8.09, -11.4, 29.33], [-5.98, -7.14, 28.83], [-9.97, -8.92, 7.59], [-3.99, -9.97, 6.89], [-3.98, -11.4, 9.03], [-9.96, -7.24, 9.2], [-9.96, -8.58, 11.18], [-3.98, -9.9, 11.11], [0.0, 0.0, 13.14], [-9.96, -7.26, 13.14], [-9.96, -8.56, 15.13], [-3.98, -9.87, 15.13], [0.0, 0.0, 17.12], [-9.96, -7.26, 17.12], [-9.96, -8.56, 19.11], [-3.98, -9.87, 19.11], [0.0, 0.0, 21.11], [-9.96, -7.26, 21.11], [-9.96, -8.56, 23.1], [-3.98, -9.87, 23.1], [-7.98, -0.03, 25.1], [-9.97, -7.2, 25.0], [-9.97, -8.58, 26.88], [-3.97, -9.85, 27.04], [-11.82, -11.08, 29.26], [-10.08, -7.39, 28.85], [-2.81, -7.7, 44.31], [-8.12, -7.7, 43.21], [-9.45, -9.99, 42.44], [-8.12, -7.7, 40.51], [-9.44, -9.98, 39.61], [-2.81, -7.7, 38.69], [-9.44, -9.98, 36.82], [-2.83, -7.72, 35.88], [-8.12, -7.7, 35.08], [-2.83, -7.7, 33.05], [-8.13, -7.63, 32.41], [-9.53, -9.2, 30.67], [-6.79, -9.99, 44.31], [-4.14, -9.99, 43.21], [-1.48, -0.85, 42.44], [-4.13, -9.98, 40.51], [-1.47, -0.85, 39.61], [-6.79, -9.98, 38.69], [-1.47, -0.84, 36.82], [-6.77, -9.99, 35.9], [-4.18, -9.99, 34.81], [-6.89, -10.02, 33.05], [-4.07, -10.03, 31.88], [-1.46, -1.1, 31.44], [-2.81, -3.14, 44.31], [-8.12, -3.14, 43.21], [-9.45, -5.42, 42.44], [-8.12, -3.13, 40.51], [-9.44, -5.41, 39.61], [-2.81, -3.13, 38.69], [-9.44, -5.41, 36.82], [-2.81, -3.15, 35.93], [-8.09, -3.09, 35.09], [-2.79, -3.24, 33.18], [-7.96, -3.11, 32.45], [-9.28, -5.29, 31.44], [-6.79, -0.85, 44.31], [-4.14, -0.85, 43.21], [-5.47, -3.13, 42.44], [-4.13, -0.84, 40.51], [-5.46, -3.13, 39.61], [-6.79, -0.85, 38.69], [-5.46, -3.13, 36.82], [-6.79, -0.8, 35.88], [-4.14, -0.85, 35.04], [-6.63, -0.69, 33.0], [-4.02, -0.96, 32.31], [-5.52, -3.01, 31.19], [-6.79, -5.42, 44.31], [-4.14, -5.42, 43.21], [-5.47, -7.7, 42.44], [-4.13, -5.41, 40.51], [-5.46, -7.7, 39.61], [-6.79, -5.41, 38.69], [-5.46, -7.7, 36.82], [-6.77, -5.41, 35.95], [-4.13, -5.44, 34.95], [-6.68, -5.42, 33.16], [-4.11, -5.42, 32.03], [-5.59, -7.81, 31.27]], "relaxed_positions_A": [[-5.98, -3.21, 7.59], [-7.97, -4.26, 6.89], [-7.97, -5.69, 9.03], [-5.98, -1.53, 9.2], [-5.97, -2.87, 11.18], [-7.97, -4.19, 11.11], [-7.97, -5.71, 13.14], [-5.98, -1.55, 13.14], [-5.98, -2.85, 15.13], [-7.97, -4.16, 15.13], [-7.97, -5.71, 17.12], [-5.98, -1.55, 17.12], [-5.98, -2.85, 19.11], [-7.97, -4.16, 19.11], [-7.97, -5.71, 21.11], [-5.98, -1.55, 21.11], [-5.98, -2.85, 23.1], [-7.97, -4.16, 23.1], [-7.96, -5.68, 25.1], [-5.97, -1.56, 25.08], [-5.97, -2.83, 27.09], [-7.98, -4.11, 27.11], [-8.1, -5.82, 28.94], [-6.04, -1.57, 29.06], [-2.0, -3.21, 7.59], [-3.99, -4.26, 6.89], [-3.98, -5.69, 9.03], [-1.99, -1.53, 9.2], [-1.99, -2.87, 11.18], [-3.98, -4.19, 11.11], [-3.98, -5.71, 13.14], [-1.99, -1.55, 13.14], [-1.99, -2.85, 15.13], [-3.98, -4.16, 15.13], [-3.98, -5.71, 17.12], [-1.99, -1.55, 17.12], [-1.99, -2.85, 19.11], [-3.98, -4.16, 19.11], [-3.98, -5.71, 21.11], [-1.99, -1.55, 21.11], [-1.99, -2.85, 23.1], [-3.98, -4.16, 23.1], [-3.99, -5.65, 25.17], [-2.01, -1.56, 25.07], [-1.98, -2.78, 27.1], [-3.95, -4.12, 27.24], [-3.93, -5.64, 29.31], [-1.93, -1.22, 28.94], [-5.98, -8.92, 7.59], [-7.97, -9.97, 6.89], [-7.97, -11.4, 9.03], [-5.98, -7.24, 9.2], [-5.97, -8.58, 11.18], [-7.97, -9.9, 11.11], [-3.98, 0.0, 13.14], [-5.98, -7.26, 13.14], [-5.98, -8.56, 15.13], [-7.97, -9.87, 15.13], [-3.98, 0.0, 17.12], [-5.98, -7.26, 17.12], [-5.98, -8.56, 19.11], [-7.97, -9.87, 19.11], [-3.98, 0.0, 21.11], [-5.98, -7.26, 21.11], [-5.98, -8.56, 23.1], [-7.97, -9.87, 23.1], [-7.97, -11.42, 25.11], [-5.97, -7.23, 25.07], [-6.0, -8.62, 26.99], [-8.0, -9.9, 27.11], [-8.09, -11.36, 29.28], [-5.96, -7.14, 28.83], [-9.97, -8.92, 7.59], [-3.99, -9.97, 6.89], [-3.98, -11.4, 9.03], [-9.96, -7.24, 9.2], [-9.96, -8.58, 11.18], [-3.98, -9.9, 11.11], [0.0, 0.0, 13.14], [-9.96, -7.26, 13.14], [-9.96, -8.56, 15.13], [-3.98, -9.87, 15.13], [0.0, 0.0, 17.12], [-9.96, -7.26, 17.12], [-9.96, -8.56, 19.11], [-3.98, -9.87, 19.11], [0.0, 0.0, 21.11], [-9.96, -7.26, 21.11], [-9.96, -8.56, 23.1], [-3.98, -9.87, 23.1], [-7.98, -0.04, 25.09], [-9.97, -7.2, 25.01], [-9.97, -8.59, 26.87], [-3.98, -9.87, 27.05], [-11.82, -11.06, 29.28], [-10.06, -7.41, 28.85], [-2.83, -7.68, 44.33], [-8.14, -7.68, 43.24], [-9.47, -9.96, 42.47], [-8.13, -7.67, 40.54], [-9.46, -9.96, 39.64], [-2.82, -7.68, 38.71], [-9.46, -9.96, 36.85], [-2.85, -7.7, 35.88], [-8.12, -7.68, 35.08], [-2.83, -7.7, 33.06], [-8.12, -7.63, 32.43], [-9.54, -9.2, 30.69], [-6.81, -9.97, 44.33], [-4.15, -9.97, 43.24], [-1.5, -0.83, 42.47], [-4.15, -9.96, 40.54], [-1.49, -0.82, 39.64], [-6.81, -9.96, 38.71], [-1.49, -0.82, 36.85], [-6.77, -9.96, 35.92], [-4.17, -9.99, 34.81], [-6.9, -10.01, 33.06], [-4.06, -10.02, 31.9], [-1.47, -1.08, 31.46], [-2.83, -3.12, 44.33], [-8.14, -3.12, 43.24], [-9.47, -5.4, 42.47], [-8.13, -3.11, 40.54], [-9.46, -5.39, 39.64], [-2.82, -3.11, 38.71], [-9.46, -5.39, 36.85], [-2.81, -3.11, 35.96], [-8.08, -3.08, 35.1], [-2.78, -3.24, 33.2], [-7.97, -3.1, 32.48], [-9.29, -5.27, 31.44], [-6.81, -0.83, 44.33], [-4.15, -0.83, 43.24], [-5.48, -3.11, 42.47], [-4.15, -0.82, 40.54], [-5.48, -3.11, 39.64], [-6.81, -0.82, 38.71], [-5.47, -3.11, 36.85], [-6.81, -0.78, 35.91], [-4.13, -0.83, 35.06], [-6.64, -0.69, 33.02], [-4.02, -0.98, 32.37], [-5.5, -3.02, 31.21], [-6.81, -5.4, 44.33], [-4.15, -5.4, 43.24], [-5.48, -7.68, 42.47], [-4.15, -5.39, 40.54], [-5.48, -7.67, 39.64], [-6.81, -5.39, 38.71], [-5.47, -7.67, 36.85], [-6.78, -5.39, 35.97], [-4.13, -5.42, 34.94], [-6.68, -5.41, 33.17], [-4.11, -5.44, 32.05], [-5.58, -7.81, 31.27]], "largest_force_eV_per_A": 0.032}, "run_times": ["structure search with the learned potential PET-MAD and D3 (156 atoms): 185 s on 16 vCPUs (AMD EPYC).", "r²SCAN+rVV10 potentials and edges of a bulk crystal in our DFT code (4 atoms): 5 s on 16 vCPUs (AMD EPYC).", "HSE06 band edges of a bulk crystal in our DFT code (4 atoms): 8 s on 16 vCPUs (AMD EPYC).", "r²SCAN+rVV10 relaxation of a slab in our DFT code, 5 runs (60 to 156 atoms): 75 to 413 s each on 16 vCPUs (AMD EPYC, Intel Xeon).", "r²SCAN+rVV10 single point of a slab in our DFT code, 2 runs (156 atoms): 183 to 306 s each on 60 vCPUs (AMD EPYC, Intel Xeon).", "r²SCAN+rVV10 single point of a slab in our DFT code, 3 runs (60 to 96 atoms): 38 to 149 s each on 16 vCPUs (AMD EPYC, Intel Xeon)."]}